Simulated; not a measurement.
{"material": "Pnma SrSnO₃(001) on P-4m2 Ga₂AsP(100) [zincblende (110)]", "family": "junctions of semiconductors and insulators", "design": {"substrate": "Ga2AsP", "film": "SrSnO3", "fit": 1}, "method": "One abrupt interface between two stoichiometric slabs in vacuum, at 0 K, with the film strained to the substrate. Indices are on the axes of each space group's standard setting. Each crystal was relaxed beforehand in r²SCAN+rVV10 in VASP. The learned potential PET-MAD ranked its faces and endings, and with D3 chose the arrangement, and but for magnetic metals and some other magnets set the film's thinning and inner displacements and each slab's far face, which DFT holds as they are. r²SCAN+rVV10 in our DFT code (PAW, 480 eV, dipole correction) relaxed up to 6 Å on each side of the interface, and the same atoms of each slab alone, for up to three pairs of endings. The values are those of the pair with the highest work of separation less the cost of its two cuts, which is the potential's less what the bare slabs gain in DFT. Band edges are those of the unstrained bulk crystals in HSE06, plus any spin–orbit shift from r²SCAN in VASP, lined up by the atoms' potentials in each slab's middle, and followed to the interface along any field there.", "check_against_measurements": {"summary": "The valence offsets were compared with published measurements on 103 pairs, whatever face was measured, and the conduction offsets on 40, many of them derived from measured gaps. They were 0.91 and 0.93 eV off (root mean square). Half of the valence offsets were within 0.38 eV, but 19 missed by over 1 eV, and the worst by 3.9 eV. Sorted afterwards, those with a face that is said to be made neutral by a partly filled plane, or with a warning of a field, did no better than predicting no change, and those with a gap of over 6 eV were about 1.2 eV off. The work and the dipole are unchecked. About a fifth of the library was added after this comparison: most of its magnets, ordered alloys and semimetals, every crystal of over 24 atoms, and those with Pr, Nd or a noble gas.", "properties": {"valence offset": {"bar": "missed, with a mean error in a change of 0.92 eV, against a bar of 0.35 and 1.76 for predicting no change", "least_change_taken_as_resolved": "0.95 eV"}, "conduction offset": {"bar": "missed, with a mean error in a change of 0.70 eV, against a bar of 0.35 and 1.42 for predicting no change", "least_change_taken_as_resolved": "0.95 eV"}}}, "warnings": ["Under this face, Ga₂AsP's ordered cell has planes with unlike shares of As and P, where a random alloy's are alike. So its bare levels and the values belong to this ordering and ending, and needn't be the alloy's.", "Ga₂AsP is a small ordered cell, which stands for a crystal whose mixed atoms are usually disordered. Its gap and band edges may differ from a random one's by a few tenths of an eV.", "Nothing tests how far the two crystals would react in time, or whether this interface could be grown. Other faces, endings or oxygen contents can give very different values."], "caution": "Some of these results are doubtful; see the notes after them.", "substrate": {"formula": "Ga2AsP", "space_group": "P-4m2", "lattice_lengths_A": [3.912, 3.912, 5.561], "face": "(100)", "cells_in_the_ending": 1, "outer_planes_before_relaxing": "GaP, GaAs at 2.0 Å", "on_the_relaxed_bare_face": "each element's outermost atom lies at a depth of 0.0 Å for P, 0.5 Å for Ga and 2.1 Å for As", "hse06_gap_eV": 1.76, "r2scan_rvv10_gap_without_spin_orbit_coupling_eV": 1.45, "spin_orbit_coupling_included": true, "bare_ionisation_energy_eV": 5.4, "bare_electron_affinity_eV": 3.64}, "film": {"formula": "SrSnO3", "space_group": "Pnma", "lattice_lengths_A": [5.719, 8.081, 5.718], "face": "(001)", "cells_in_the_ending": 1, "outer_planes_before_relaxing": "O₂, O at 0.9 Å, Sr₂Sn₂ at 1.2 Å, O at 1.6 Å", "on_the_relaxed_bare_face": "each element's outermost atom lies at a depth of 0.0 Å for O, 0.6 Å for Sr and 1.1 Å for Sn", "note": "The lattice lengths are the unstrained crystal's, and the bare levels the strained film's.", "hse06_gap_eV": 3.57, "r2scan_rvv10_gap_without_spin_orbit_coupling_eV": 2.65, "spin_orbit_coupling_included": true, "bare_ionisation_energy_eV": 7.68, "bare_electron_affinity_eV": 4.1}, "fit": "1 cell of SrSnO₃(001) on 2 of Ga₂AsP(100), with [100] along [001], in 43.5 Å² and 118 atoms; the film is strained by −2.8% and −3.2% in the plane and +2.4% along its normal", "values": {"valence_offset_eV": -3.44, "conduction_offset_eV": -1.63, "work_of_separation_J_per_m2": 1.4, "shortest_distance_across_A": 1.95, "interface_dipole_eV": -1.17, "alignment": "staggered (type II), with the lower conduction edge in SrSnO₃ and the higher valence edge in Ga₂AsP"}, "standard_errors": {"valence_offset_eV": 0.2, "conduction_offset_eV": 0.2, "interface_dipole_eV": 0.2}, "definitions": {"valence_offset_eV": "The film's valence edge less the substrate's.", "conduction_offset_eV": "The film's conduction edge less the substrate's.", "work_of_separation_J_per_m2": "The energy to part the interface into two relaxed slabs, with the film still strained.", "shortest_distance_across_A": "The shortest distance between an atom of the substrate and one of the film.", "interface_dipole_eV": "How far joining raises the film's levels against the substrate's, from where a common vacuum level puts them.", "standard_errors": "Rough allowances for tied endings, a field in a slab, charge in r²SCAN's bands or a semimetal's gap on the k-mesh. They aren't statistical, and leave out the method's own error."}, "search": ["the learned potential PET-MAD, with D3's dispersion, relaxed 64 placings of 4 pairs of endings, and has a work of separation of 1.51 J/m² for this one", "Ga₂AsP ends, before relaxing and in one cell of its face, in GaP, GaAs at 2.0 Å", "SrSnO₃ ends, before relaxing and in one cell of its face, in O₂, O at 0.9 Å, Sr₂Sn₂ at 1.2 Å, O at 1.6 Å", "Ga₂AsP's indices are on its ordered cell's axes, and its (100) is the (110) face of its parent zincblende"], "other_endings": ["in the same DFT with SrSnO₃ ending in O, O at 0.4 Å, O at 1.2 Å, Sr₂Sn₂ at 1.6 Å (the cut goes through a plane of O₂, and leaves it partly filled, with O), which ranks 0.09 J/m² behind: valence offset −2.91 eV, conduction offset −1.10 eV, dipole −0.26 eV and work of separation 1.47 J/m², with a bare ionisation energy of 8.05 eV for SrSnO₃ and O–P nearest across (its joined cell's furthest atom, of O, moved 0.91 Å; less sure, for the start of a reaction or of mixing)", "in the same DFT with Ga₂AsP ending in GaAs, GaP at 2.0 Å, which ranks 0.10 J/m² behind: valence offset −3.37 eV, conduction offset −1.56 eV, dipole −1.08 eV and work of separation 1.30 J/m², with a bare ionisation energy of 5.38 eV for Ga₂AsP and O–Ga nearest across (its joined cell's furthest atom, of O, moved 0.64 Å; less sure, for charge in r²SCAN's own bands)"], "bonding": "shortest distance across 1.95 Å (O–Ga, the film's atom first); contacts within 1.17 times their covalent radii and 0.7 Å of both atoms' shortest: O–Ga 4.6 per nm² at 1.95 Å, Sr–P 4.6 per nm² at 3.06–3.23 Å", "structure": {"cell_A": [[0.0, 5.561, 0.0], [-7.824, 0.0, 0.0], [0.0, 0.0, 57.6]], "symbols": "Ga As Ga P Ga As Ga P Ga As Ga P Ga As Ga P Ga As Ga P Ga As Ga P Ga As Ga P Ga As Ga P Ga As Ga P Ga As Ga P Ga As Ga P Ga As Ga P O O O Sr Sn Sn Sr O O O O O O Sr Sn Sn Sr O O O O O O Sr Sn Sn Sr O O O O O O Sr Sn Sn Sr O O O O O O Sr Sn Sn Sr O O O O O O Sr Sn Sn Sr O O O O O O Sr Sn Sn Sr O O O", "substrate_atoms": 48, "positions_from_the_learned_potential_A": [[-1.96, 4.55, 7.9], [-3.91, 0.17, 7.17], [-3.91, 1.43, 9.29], [-1.95, 2.78, 9.44], [-1.95, 4.15, 11.39], [-3.91, 0.04, 11.33], [-3.91, 1.44, 13.31], [-1.96, 2.78, 13.31], [-1.96, 4.12, 15.27], [-3.91, 0.0, 15.27], [-3.91, 1.44, 17.23], [-1.96, 2.78, 17.23], [-1.96, 4.12, 19.18], [-3.91, 0.0, 19.18], [-3.91, 1.44, 21.14], [-1.96, 2.78, 21.14], [-1.96, 4.12, 23.09], [-3.91, 0.0, 23.09], [-3.92, 1.43, 25.07], [-1.96, 2.78, 25.03], [-1.97, 4.11, 27.01], [-3.92, 5.54, 27.01], [-3.87, 1.54, 28.87], [-1.97, 2.94, 29.01], [-5.87, 4.55, 7.9], [-7.82, 0.17, 7.17], [-7.82, 1.43, 9.29], [-5.86, 2.78, 9.44], [-5.86, 4.15, 11.39], [-7.82, 0.04, 11.33], [0.0, 1.44, 13.31], [-5.87, 2.78, 13.31], [-5.87, 4.12, 15.27], [0.0, 0.0, 15.27], [0.0, 1.44, 17.23], [-5.87, 2.78, 17.23], [-5.87, 4.12, 19.18], [0.0, 0.0, 19.18], [0.0, 1.44, 21.14], [-5.87, 2.78, 21.14], [-5.87, 4.12, 23.09], [0.0, 0.0, 23.09], [-0.01, 1.43, 25.07], [-5.88, 2.78, 25.02], [-5.88, 4.09, 27.02], [-0.01, 5.54, 27.01], [-0.08, 1.54, 28.87], [-5.88, 2.82, 28.96], [-4.01, 3.56, 50.43], [-7.75, 3.56, 50.43], [-1.97, 1.55, 50.0], [-5.88, 4.65, 49.44], [-0.09, 1.98, 49.31], [-3.86, 1.98, 49.31], [-1.97, 4.65, 49.77], [-5.89, 1.57, 49.22], [-3.64, 0.27, 48.18], [-0.31, 0.28, 48.17], [-3.68, 2.98, 47.58], [-0.27, 2.99, 47.59], [-5.89, 4.6, 46.93], [-1.98, 1.73, 46.39], [-0.02, 4.66, 46.48], [-3.93, 4.67, 46.47], [-5.89, 1.97, 46.47], [-1.98, 4.74, 46.01], [-4.23, 0.65, 45.15], [-7.55, 0.65, 45.15], [-4.23, 3.43, 44.84], [-7.55, 3.43, 44.84], [-1.98, 1.94, 43.97], [-5.89, 4.77, 43.54], [-0.02, 1.89, 43.53], [-3.93, 1.89, 43.53], [-1.97, 4.56, 43.53], [-5.89, 1.83, 43.09], [-3.63, 0.34, 42.23], [-0.32, 0.34, 42.22], [-3.63, 3.12, 41.91], [-0.31, 3.12, 41.92], [-5.89, 4.61, 41.05], [-1.97, 1.78, 40.61], [-0.02, 4.67, 40.61], [-3.93, 4.67, 40.61], [-5.89, 1.99, 40.6], [-1.98, 4.72, 40.16], [-4.23, 0.65, 39.3], [-7.55, 0.65, 39.29], [-4.23, 3.43, 38.99], [-7.55, 3.43, 38.99], [-1.98, 1.94, 38.12], [-5.89, 4.77, 37.68], [-0.02, 1.89, 37.68], [-3.93, 1.89, 37.68], [-1.97, 4.56, 37.67], [-5.89, 1.83, 37.24], [-3.63, 0.34, 36.37], [-0.32, 0.34, 36.37], [-3.71, 3.15, 36.02], [-0.24, 3.15, 36.02], [-5.89, 4.67, 35.08], [-1.97, 1.8, 34.89], [-0.03, 4.71, 34.7], [-3.92, 4.71, 34.71], [-5.89, 2.0, 34.84], [-1.97, 4.63, 34.27], [-4.0, 0.92, 33.68], [-7.77, 0.91, 33.68], [-4.2, 3.82, 32.79], [-7.57, 3.82, 32.79], [-1.97, 2.23, 32.26], [-5.88, 4.88, 31.27], [-0.01, 1.98, 32.01], [-3.94, 1.98, 32.01], [-1.97, 4.78, 31.71], [-5.88, 1.77, 31.86], [-3.76, 0.6, 30.56], [-0.18, 0.6, 30.56]], "relaxed_positions_A": [[-1.96, 4.55, 7.9], [-3.91, 0.17, 7.17], [-3.91, 1.43, 9.29], [-1.95, 2.78, 9.44], [-1.95, 4.15, 11.39], [-3.91, 0.04, 11.33], [-3.91, 1.44, 13.31], [-1.96, 2.78, 13.31], [-1.96, 4.12, 15.27], [-3.91, 0.0, 15.27], [-3.91, 1.44, 17.23], [-1.96, 2.78, 17.23], [-1.96, 4.12, 19.18], [-3.91, 0.0, 19.18], [-3.91, 1.44, 21.14], [-1.96, 2.78, 21.14], [-1.96, 4.12, 23.09], [-3.91, 0.0, 23.09], [-3.92, 1.43, 25.06], [-1.96, 2.77, 25.05], [-1.96, 4.11, 27.0], [-3.91, 5.53, 27.01], [-3.85, 1.52, 28.86], [-1.96, 2.93, 29.04], [-5.87, 4.55, 7.9], [-7.82, 0.17, 7.17], [-7.82, 1.43, 9.29], [-5.86, 2.78, 9.44], [-5.86, 4.15, 11.39], [-7.82, 0.04, 11.33], [0.0, 1.44, 13.31], [-5.87, 2.78, 13.31], [-5.87, 4.12, 15.27], [0.0, 0.0, 15.27], [0.0, 1.44, 17.23], [-5.87, 2.78, 17.23], [-5.87, 4.12, 19.18], [0.0, 0.0, 19.18], [0.0, 1.44, 21.14], [-5.87, 2.78, 21.14], [-5.87, 4.12, 23.09], [0.0, 0.0, 23.09], [0.0, 1.43, 25.06], [-5.87, 2.78, 25.04], [-5.87, 4.08, 27.02], [-0.0, 5.53, 27.01], [-0.08, 1.52, 28.86], [-5.87, 2.79, 28.99], [-4.01, 3.61, 50.4], [-7.75, 3.61, 50.4], [-1.97, 1.59, 49.97], [-5.88, 4.7, 49.41], [-0.08, 2.03, 49.28], [-3.86, 2.02, 49.28], [-1.97, 4.69, 49.74], [-5.88, 1.62, 49.19], [-3.64, 0.32, 48.14], [-0.31, 0.32, 48.14], [-3.68, 3.03, 47.55], [-0.27, 3.04, 47.56], [-5.88, 4.65, 46.9], [-1.97, 1.78, 46.36], [-0.02, 4.71, 46.44], [-3.92, 4.71, 46.44], [-5.89, 2.02, 46.44], [-1.97, 4.79, 45.98], [-4.22, 0.7, 45.12], [-7.55, 0.69, 45.12], [-4.23, 3.48, 44.81], [-7.54, 3.48, 44.81], [-1.97, 1.99, 43.94], [-5.89, 4.82, 43.51], [-0.02, 1.93, 43.5], [-3.93, 1.93, 43.5], [-1.97, 4.61, 43.5], [-5.88, 1.87, 43.06], [-3.63, 0.39, 42.2], [-0.32, 0.39, 42.19], [-3.63, 3.17, 41.88], [-0.31, 3.17, 41.88], [-5.88, 4.66, 41.02], [-1.97, 1.83, 40.58], [-0.02, 4.71, 40.58], [-3.93, 4.72, 40.58], [-5.89, 2.04, 40.57], [-1.97, 4.76, 40.13], [-4.22, 0.7, 39.27], [-7.55, 0.69, 39.26], [-4.23, 3.48, 38.96], [-7.54, 3.48, 38.96], [-1.97, 1.99, 38.09], [-5.89, 4.82, 37.65], [-0.02, 1.93, 37.65], [-3.93, 1.93, 37.65], [-1.97, 4.61, 37.64], [-5.88, 1.87, 37.2], [-3.63, 0.39, 36.34], [-0.32, 0.39, 36.34], [-3.71, 3.21, 36.03], [-0.23, 3.21, 36.03], [-5.88, 4.72, 35.09], [-1.97, 1.87, 34.85], [-0.02, 4.75, 34.67], [-3.92, 4.75, 34.67], [-5.89, 2.06, 34.75], [-1.97, 4.61, 34.27], [-3.96, 0.95, 33.68], [-7.81, 0.95, 33.67], [-4.22, 3.81, 32.81], [-7.54, 3.81, 32.81], [-1.97, 2.26, 32.25], [-5.88, 4.89, 31.21], [-0.01, 1.99, 31.97], [-3.93, 1.99, 31.98], [-1.97, 4.79, 31.68], [-5.88, 1.74, 31.94], [-3.76, 0.57, 30.57], [-0.18, 0.57, 30.57]], "largest_force_eV_per_A": 0.048}, "notes_on_the_results": {"warnings": ["In r²SCAN's narrower gaps the two crystals' bands overlap, so charge that passes between them may make the offsets too small."]}, "run_times": ["structure search with the learned potential PET-MAD and D3 (118 atoms): 505 s on 16 vCPUs (AMD EPYC).", "r²SCAN+rVV10 potentials and edges of a bulk crystal in our DFT code, 2 runs (4 to 20 atoms): 7 to 15 s each on 16 vCPUs (AMD EPYC, Intel Xeon).", "HSE06 band edges of a bulk crystal in our DFT code (4 atoms): 6 s on 16 vCPUs (AMD EPYC).", "HSE06 band edges of a bulk crystal in our DFT code (20 atoms): 12 s on 60 vCPUs (AMD EPYC).", "r²SCAN+rVV10 relaxation of a slab in our DFT code, 7 runs (48 to 118 atoms): 37 to 527 s each on 16 vCPUs (AMD EPYC).", "r²SCAN+rVV10 single point of a slab in our DFT code, 7 runs (48 to 118 atoms): 38 to 255 s each on 16 vCPUs (AMD EPYC)."]}